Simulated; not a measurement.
{"formula": "Y2Cu7Zn3", "space_group": "P2/m", "property": "Bader charges", "method": {"name": "r²SCAN, with Bader's analysis of the density", "program": "our DFT code", "known_error": "In our tests on over 100 crystals, our DFT code's and VASP's mean charges of an element differed by 0.01 e in the median, and by about 0.3 e at most, in perchlorates, where our DFT code's match a calculation with all the electrons."}, "notes": ["Sites are numbered by element in the order of the structure's list, and are given only where an element's atoms differ by 0.05 e or more.", "A Bader charge is not an oxidation state: in a salt it's usually smaller, and in an alloy it also counts how the atoms share the space.", "Our own script averages the atoms' charges, and gives any maximum of the density on a bond between two like atoms of a non-metal or metalloid to those atoms.", "Electrons between the atoms, as in an electride, count as an atom's unless the density has a maximum there."], "values": {"mean_charges_e": {"Y": 1.71, "Cu": -0.42, "Zn": -0.17}, "charges_of_unlike_sites_e": {"Cu1": -0.36, "Cu2": -0.35, "Cu3": -0.41, "Cu4": -0.46, "Cu5": -0.43}, "mean_basin_volumes_Å3": {"Y": 15.6, "Cu": 14.8, "Zn": 15.4}}, "structure": {"cell": {"a": 5.039, "b": 4.109, "c": 8.75, "beta": 90.27}, "sites": [["Y", "2m", 0.2494, 0, 0.248], ["Cu", "1b", 0, 0.5, 0], ["Cu", "1e", 0.5, 0.5, 0], ["Cu", "1f", 0, 0.5, 0.5], ["Cu", "2m", 0.2455, 0, 0.5813], ["Cu", "2m", 0.2513, 0, 0.9196], ["Zn", "1h", 0.5, 0.5, 0.5], ["Zn", "2n", 0.2445, 0.5, 0.7526]], "relaxed_in": "r²SCAN", "starting_structure": "a guess, made by putting other elements into another crystal's structure, and relaxing or resizing it with learned potentials"}, "ground_state": {"method": "r²SCAN", "program": "our DFT code", "energy_above_hull_meV_per_atom": 1, "magnetic_order": "none"}, "run_times": {"this_property": ["Our DFT code, r²SCAN single point with Bader charges (12 atoms, 480 k-points): 28 s on 16 vCPUs (AMD EPYC)."]}}